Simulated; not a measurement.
{"property": "nucleation of a metal on a surface: a small cluster, flat against heaped", "metal": "Sb", "atoms": 5, "substrate": "Rh(111)", "series": ["Sb clusters on Rh(111), by the number of atoms", "Clusters of 5 atoms on Rh(111), by the metal", "Clusters of 5 Sb atoms, by the substrate"], "slab": "The slab was cut from the bulk crystal, and its lowest 32 atoms are held. Its cell has 64 atoms.", "method": "Plane-wave PAW DFT, with a dipole correction, a 3×3 k-mesh and 0.15 eV of Gaussian smearing, from which the energies are extrapolated to none. PBEsol (cutoff 420 eV) chose the structures. r²SCAN+rVV10 (450 eV) and RPBE (420 eV) relaxed those again wherever they give a value, with no wider search. Each of these has its own lattice constant. In the DFT code each final energy had a search for lower electronic states with collinear spins, which doesn't try every magnetic order. There is no spin–orbit, zero-point or thermal term, and no vibrations were calculated. The free atom is in each method's lowest state, which needn't be the real atom's.", "search": "The learned potentials PET-MAD-S v1.6.0 and PET-OMat-S v1.0.0 (with D3) relaxed 200 random, grown and altered starts, and any that split or came within 4.3 Å of its periodic image was dropped. PBEsol at 420 eV on a 2×2 k-mesh shifted off Γ began to relax 14 of their low structures, and went on with 7, of which 4 had the full settings. A potential also chose some of the relaxations' steps, but every structure here ends on DFT's own forces (at most 0.06 eV/Å, or 0.08 in the other relaxed methods).", "definitions": "A cluster is heaped if an atom sits on top of others, or stands over 1.2 Å above one and clearly further from the slab, so an upright one counts. Any other is called flat, and can be tilted, puckered or even three-dimensional. Either may be a saddle. One under which a bond of the slab has parted counts apart, as reacted. Reactions, alloying and defects weren't searched for. But for their difference, the energies are of the lower of flat and heaped, and a positive binding is a gain.", "known_errors": "This method missed our own marks against measurements. In r²SCAN+rVV10, dimers' binding on metals had a median error of 47% (0.09 eV; always guessing the measured median gives 34%), too strong in 6 of 14, with the right sign in 10 of 11 changes over 0.1 eV. Lone atoms' binding, nearly all on metals, had a median error of 26% (0.53 eV; always guessing the measured median gives 15%), too strong in 21 of 26, with the right sign in 48 of 62 changes over 0.1 eV. Whether the flat cluster of six is the lower gave the observed wetting in 50 of 59 pairs, and wrongly said 'wets' in 9 and 'does not wet' in 0, while guessing that metals alone are wetted gets 50. No nitride, silica or passivated face was among these. A search of twice the effort from another seed, on 25 random pairs of this sort, ended over 0.1 eV lower for 8 of 129 structures and as much higher for 1 (by at most 1.2 eV, or 11% of that one's binding against free atoms). It found 6 forms that the first hadn't, and missed 3. With a denser mesh (and a metal one layer thicker) or a wider sheet, the binding per atom of 12 clusters of four against free atoms moved by at most 0.09 eV (2%). Heaped less flat moved by at most 0.11 eV (10% of its mean size), but for one case whose new search missed the lowest heap, by 2.0 eV.", "doubts": ["Some of these results are doubtful; see the notes after them."], "energies_eV": {"heaped less flat, for the whole cluster (positive if flat is lower)": {"PBEsol": 3.0, "r²SCAN+rVV10": 3.24, "RPBE": 2.71}, "binding per atom, against lone adatoms": {"PBEsol": -0.05, "r²SCAN+rVV10": -0.06, "RPBE": -0.08}, "binding of the last atom, against a lone adatom": {"PBEsol": -0.12, "r²SCAN+rVV10": -0.13, "RPBE": -0.18}, "binding per atom, against free atoms": {"PBEsol": 4.95, "r²SCAN+rVV10": 4.71, "RPBE": 3.9}, "binding against two clusters, of 3 and 2 atoms": {"PBEsol": -0.26, "r²SCAN+rVV10": -0.25, "RPBE": -0.32}}, "agreement_on_the_sign": {"heaped less flat, for the whole cluster (positive if flat is lower)": "all 3 methods agree", "binding per atom, against lone adatoms": "all 3 methods agree"}, "structures_in_PBEsol": {"surface_cell_ang": [[10.69, 0.0], [5.35, 9.26]], "flat": {"shape": "planar", "raised_atoms": 0, "distances_between_neighbours_ang": [3.18, 3.32, 3.33, 3.34], "each_atom's_nearest_in_the_slab_ang": ["Rh 2.53, Rh 2.62, Rh 2.66", "Rh 2.54, Rh 2.61, Rh 2.62", "Rh 2.54, Rh 2.60, Rh 2.63", "Rh 2.55, Rh 2.56, Rh 2.64", "Rh 2.53, Rh 2.56, Rh 2.71"], "heights_over_the_clean_slab's_highest_atom_but_H_ang": [2.14, 2.15, 2.14, 2.11, 2.12], "largest_move_of_a_slab_atom_but_H_ang": 0.15, "bader_charge_e": 1.98, "atoms'_Hirshfeld_moments_muB": [0.0, 0.0, 0.0, 0.0, 0.0], "moment_of_the_cell_muB": 0.0, "work_function_eV": 4.44, "binding_within_the_cluster_lifted_off_and_frozen_eV": 6.11, "binding_of_that_frozen_cluster_to_the_slab_eV": 18.65, "distance_to_its_periodic_image_ang": 4.9, "atoms_from_its_middle_ang": ["Sb -2.36 2.34 0.01", "Sb -2.35 -0.98 0.02", "Sb 0.54 -2.63 0.01", "Sb 3.36 -0.82 -0.02", "Sb 0.81 2.08 -0.01"], "nearest_slab_atoms_ang": ["Rh -3.56 2.98 -2.12", "Rh 1.89 3.00 -2.11", "Rh 0.49 -4.03 -2.11", "Rh -3.55 -1.70 -2.10", "Rh 4.54 -1.70 -2.10", "Rh 0.50 0.63 -2.09", "Rh 3.18 0.68 -2.08", "Rh 1.86 -1.67 -2.03", "Rh -2.19 0.64 -2.02", "Rh -0.80 2.99 -1.99", "Rh -0.84 -1.68 -2.02"]}, "heaped": {"shape": "three-dimensional", "raised_atoms": 1, "distances_between_neighbours_ang": [2.99, 2.99, 2.99, 2.99, 3.19, 3.2, 3.52, 3.52], "each_atom's_nearest_in_the_slab_ang": ["Rh 2.54, Rh 2.64, Rh 2.66", "Rh 2.54, Rh 2.64, Rh 2.66", "Rh 2.54, Rh 2.64, Rh 2.66", "Rh 4.04", "Rh 2.54, Rh 2.64, Rh 2.66"], "heights_over_the_clean_slab's_highest_atom_but_H_ang": [2.18, 2.17, 2.18, 3.99, 2.17], "largest_move_of_a_slab_atom_but_H_ang": 0.2, "bader_charge_e": 1.5, "atoms'_Hirshfeld_moments_muB": [0.0, 0.0, 0.0, 0.0, 0.0], "moment_of_the_cell_muB": 0.0, "work_function_eV": 4.31, "binding_within_the_cluster_lifted_off_and_frozen_eV": 9.92, "binding_of_that_frozen_cluster_to_the_slab_eV": 11.84, "distance_to_its_periodic_image_ang": 6.1, "atoms_from_its_middle_ang": ["Sb 2.33 -0.51 -0.36", "Sb -0.73 -2.26 -0.37", "Sb 0.72 2.27 -0.36", "Sb 0.00 0.00 1.45", "Sb -2.32 0.50 -0.37"], "nearest_slab_atoms_ang": ["Rh -0.67 -3.56 -2.54", "Rh -3.42 1.20 -2.54", "Rh 0.65 3.55 -2.55", "Rh 3.39 -1.21 -2.55", "Rh 2.03 1.17 -2.37", "Rh -2.05 -1.18 -2.39", "Rh 0.69 -1.19 -2.34", "Rh -0.69 1.19 -2.34"]}}, "lone_adatom": {"binding_against_the_free_atom_eV": {"PBEsol": 5.0, "r²SCAN+rVV10": 4.77, "RPBE": 3.98}, "in_PBEsol": {"each_atom's_nearest_in_the_slab_ang": ["Rh 2.56, Rh 2.56, Rh 2.56"], "heights_over_the_clean_slab's_highest_atom_but_H_ang": [2.05], "largest_move_of_a_slab_atom_but_H_ang": 0.08, "bader_charge_e": 0.47, "atoms'_Hirshfeld_moments_muB": [0.0], "moment_of_the_cell_muB": 0.0, "work_function_eV": 5.01}}, "free_atom's_unpaired_electrons": {"PBEsol": 3.0, "r²SCAN+rVV10": 3.0, "RPBE": 3.0}, "clean_slab_in_PBEsol": {"work_function_eV": 5.29}, "other_runs": "Those of the lone adatom, the clean slab and the other references are in this pair's record of two atoms, and each smaller cluster's in its own.", "notes_on_the_results": {"doubts": ["The program questioned the state or energy of the flat cluster of 4 in r²SCAN+rVV10 (unconfirmed_state), the heaped cluster of 4 in r²SCAN+rVV10 (lower_energy_magnetic_state) and the flat cluster in r²SCAN+rVV10 (unconfirmed_state).", "The clean slab is magnetic in r²SCAN+rVV10, which may be an artefact, and the energies there include whatever of that magnetism the metal quenches."]}, "run_times": ["search for a cluster's structures on the learned potential PET-MAD-S v1.6.0 (69 atoms): 531 s on 8 vCPUs (AMD EPYC).", "search for a cluster's structures on the learned potential PET-OMat-S v1.0.0 (69 atoms): 300 s on 8 vCPUs (AMD EPYC).", "PBEsol points of a first look at a cluster (first steps chosen on PET-MAD-S v1.6.0, corrected to them), in the DFT code, 7 runs (69 atoms): 17 to 37 s each on one H100.", "PBEsol points of a first look at a cluster (first steps chosen on PET-OMat-S v1.0.0, corrected to them), in the DFT code, 7 runs (69 atoms): 14 to 25 s each on one H100.", "PBEsol points that relax a cluster, with the search for lower states (first steps chosen on PET-OMat-S v1.0.0, corrected to them), in the DFT code, 2 runs (69 atoms): 26 to 31 s each on one H100.", "PBEsol points that relax a cluster, with the search for lower states (first steps chosen on PET-MAD-S v1.6.0, corrected to them), in the DFT code, 2 runs (69 atoms): 33 to 40 s each on one H100.", "r²SCAN+rVV10 points that relax a cluster, with the search for lower states (first steps chosen on PET-OMat-S v1.0.0, corrected to them), in the DFT code (69 atoms): 88 s on one H100.", "RPBE points that relax a cluster, with the search for lower states (first steps chosen on PET-OMat-S v1.0.0, corrected to them), in the DFT code (69 atoms): 36 s on one H100.", "PBEsol single points of a cluster lifted off its slab, with the search for lower states, in the DFT code, 2 runs (5 atoms): 11 to 14 s each on one H100.", "r²SCAN+rVV10 points that relax a cluster, with the search for lower states (first steps chosen on PET-MAD-S v1.6.0, corrected to them), in the DFT code (69 atoms): 53 s on one H100.", "RPBE points that relax a cluster, with the search for lower states (first steps chosen on PET-MAD-S v1.6.0, corrected to them), in the DFT code (69 atoms): 30 s on one H100."]}